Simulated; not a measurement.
{"formula": "TaTe2Cl2", "space_group": "C2/m", "property": "band gap", "method": {"name": "HSE06, without phonons or spin–orbit coupling, but for the values that name the coupling", "program": "dft", "known_error": "We have no test on such crystals, and in our tests on other compounds of early transition metals HSE06 was usually wider than the measured gap, mostly an edge of absorption, by 0.4 to 1.0 eV."}, "notes": ["HSE06's band edges were sought on its k-mesh, at points where the ground state's bands lie at or near their edges, and where its own levels pointed to a narrower gap. So a place that symmetry doesn't fix is usually taken from those bands, and is only rough.", "The change that spin–orbit coupling makes to the gap is from HSE06 made self-consistent with it.", "Coordinates of k are in the reciprocal axes of the conventional cell."], "values": {"band_gap_eV": 0.56, "gap_type": "indirect", "valence_top_at": "zone-boundary point k = (0, 1, 0.5)", "conduction_bottom_at": "near k = (0.25, 0.98, 0.33)", "least_direct_gap_eV": 0.61, "least_direct_gap_at": "near k = (0.22, 1, 0.3)", "band_gap_with_spin_orbit_eV": 0.6, "least_direct_gap_with_spin_orbit_eV": 0.65}, "structure": {"cell": {"a": 6.403, "b": 11.956, "c": 7.902, "beta": 113.54}, "sites": [["Ta", "4g", 0, 0.1298, 0], ["Te", "4i", 0.124, 0, 0.3262], ["Te", "4i", 0.4042, 0, 0.1514], ["Cl", "8j", 0.2172, 0.217, 0.8073]], "relaxed_in": "r²SCAN+rVV10", "starting_structure": "a guess, made by putting other elements into a structure that a learned potential had relaxed, and scaling its cell"}, "ground_state": {"method": "r²SCAN+rVV10", "program": "dft", "energy_above_hull_meV_per_atom": 121, "band_gap_eV": 0.13, "band_gap_with_spin_orbit_eV": 0.18, "magnetic_order": "none"}, "notes_on_the_results": {"notes": ["At their nearest, the two edges' k-points lie 0.25 Å⁻¹ apart.", "The coupling changes the ground state's gap by at most a third, and on average narrows its direct gaps by under a third of the least one, so the bands are taken not to be inverted by it."]}, "run_times": {"this_property": ["HSE06 single point with band energies, 9 runs (10 atoms): from 17 s (36 k-points, bands at 7 k-points) to 63 s (80 k-points, bands at 16 k-points) on 16 vCPUs (Intel Xeon), summing to 5.1 min.", "HSE06 single point, 3 runs (10 atoms): from 13 s (20 k-points) to 32 s (36 k-points) on 16 vCPUs, summing to 75 s.", "HSE06+SOC single point with band energies, 3 runs (10 atoms, 36 k-points): from 3.2 min (bands at 3 k-points) to 5.4 min (bands at 15 k-points) on 32 vCPUs (Intel Xeon), summing to 14 min.", "Together these used 9.0 vCPU-hours."]}}